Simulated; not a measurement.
{"formula": "Cu6GaAl", "space_group": "Pmm2", "property": "plasma frequency and Fermi velocity", "method": {"name": "r²SCAN", "program": "Our DFT code and BoltzTraP2 26.3.1", "known_error": "In our tests on 28 metals, its plasma frequencies missed the measured ones by 13% in the median and were mostly too high, most of all in the magnets Fe and FeSn, at 1.7 and 2.6 times the measured."}, "notes": ["BoltzTraP2 interpolated the bands from 888 irreducible k-points. The sums over the Fermi surface are at 300 K, without spin–orbit coupling. The plasma frequency is Drude's, unscreened. All electrons are taken to have one mean free path λ, which isn't calculated. Correlations that make electrons heavier are left out."], "structure": {"cell": {"a": 4.192, "b": 5.155, "c": 4.475}, "sites": [["Cu", "1a", 0, 0, 0], ["Cu", "1d", 0.5, 0.5, 0.3347], ["Cu", "2g", 0, 0.2488, 0.5017], ["Cu", "2h", 0.5, 0.2503, 0.8319], ["Ga", "1b", 0, 0.5, 1.0003], ["Al", "1c", 0.5, 0, 0.3359]], "relaxed_in": "r²SCAN", "starting_structure": "a guess, made by putting other elements into another crystal's structure, and relaxing or resizing it with learned potentials"}, "values": {"plasma_frequency_eV": 8.07, "rms_fermi_velocity_1e5_m_per_s": 9.94, "resistivity_times_mean_free_path_1e-16_ohm_m2": 7.86, "lowest_plasma_frequency_eV": 7.3, "highest_plasma_frequency_eV": 9.0, "resistivity_times_mean_free_path_along_best_axis_1e-16_ohm_m2": 6.69, "resistivity_times_mean_free_path_along_worst_axis_1e-16_ohm_m2": 9.21}, "ground_state": {"method": "r²SCAN", "program": "our DFT code", "energy_above_hull_meV_per_atom": 3, "magnetic_order": "none"}, "notes_on_the_results": {"notes": ["The plasma frequency is 9.00 eV along a, 7.83 along c and 7.30 along b, with a root mean square of 8.07. On their own k-mesh, these sums have 0.31 states per eV and atom at the Fermi level.", "The resistivity times λ is 6.69 × 10⁻¹⁶ Ω m² along a, 8.08 along c and 9.21 along b, with a harmonic mean of 7.86.", "The remaining notes are on the crystal's structure and ground state.", "An estimate puts this formula's other structure higher. It rests on a stored DFT result in VASP's r²SCAN, shifted by a fit to the scale of our DFT code's r²SCAN. Only the shift depends on a structure that a learned potential relaxed."]}, "run_times": {"this_property": ["Our DFT code, r²SCAN single point with band energies (8 atoms, 480 k-points, bands at 144 k-points): 31 s on 4 vCPUs (AMD EPYC).", "Our DFT code, r²SCAN single point with band energies, 4 runs (8 atoms, 480 k-points): from 15 s (bands at 330 k-points) to 24 s (bands at 888 k-points) on 16 vCPUs (AMD EPYC), summing to 72 s.", "BoltzTraP2, band interpolation and Boltzmann transport, 3 runs (8 atoms): from 14 s (5 bands, 144 irreducible k-points) to 21 s (6 bands, 888 irreducible k-points) on 4 vCPUs (AMD EPYC), summing to 50 s.", "Together these used 25 vCPU-minutes."]}}